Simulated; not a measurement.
{"reaction": "Hf(CH3)2Cp2 + Si(OH)2(OSiH3)2 → Hf(OSi(OH)(OSiH3)2)(CH3)2Cp + CpH", "site": "Si(OH)2(OSiH3)2 stands for a geminal silanol. The surface is silica.", "what": "Exchange. It breaks Hf–C and H–O, and makes Hf–O and H–C.", "abbreviations": {"CpH": "cyclopentadiene, C5H6", "Cp": "cyclopentadienyl, C5H5"}, "about": "In area-selective deposition, unwanted growth often starts at a few sites or flaws of the surface that should stay bare. This is one first reaction at such a site, of a precursor, a fragment of one, an inhibitor, a co-reactant or a by-product. The second reactant is a small molecule that stands for one site of a surface, and its other groups only cap the bonds that would go on into the solid. It's free in the gas, so it lacks the solid's stiffness, crowding and neighbouring sites, and a cap that bends round and binds can set a value or a trend. Each molecule is taken as a monomer, though some dimerise, as many of Al's do. The entropies and rates are those of two free molecules, so they don't give a chance of sticking to a surface. The reaction was listed by rule, so the same pair may react faster in another way, and its molecules may never have been made. A complex may be held by a cap, and needn't be the lowest. Formulas show which atoms were joined at the start, and no multiple bonds.", "method": {"program": "PySCF 2.15.1, in Gaussian basis sets with density fitting. Elements beyond Kr have scalar-relativistic core potentials, and lighter ones no relativity.", "search": "The learned potential OrbMol-v2 searched each molecule's shapes, conformers and spins. It sought the path from random guesses with the bonds half made, and by drawing the free molecules together, and followed each saddle down on both sides. Isomers of one complex are taken to interconvert freely.", "structures": "The lowest few forms of each molecule and the lowest path's saddles were relaxed in ωB97X-D3(BJ), in def2-TZVP with def2-SVP on C and H. So were that path's intermediates, and the reactants' complex and the deepest one where the potential binds them by over 34 kJ/mol, in one whole spin. That functional also gave the harmonic vibrations (by finite differences), the dipoles, the Mayer bond orders and the Hirshfeld charges, whose free atoms are spherical, spin-restricted Hartree–Fock ones.", "energies": "Single points on those structures in def2-TZVPD, with no counterpoise correction. ωB97M-V is the main method, and each molecule has the spin that is lowest in it. Open shells are unrestricted, and so is a singlet saddle, pair's complex or molecule with a partly filled d shell, where ωB97X-D3(BJ) finds that lower. Those states were tested for stability only in that functional, from which the others start. The d⁰ molecules of Cr, Ru and Os were tested too, unless a doubt says otherwise, but are taken as open shells only where all four functionals prefer that by 8 kJ/mol or more, since exact exchange favours it. Other singlet molecules are restricted and untested. r²SCAN has no exact exchange, and usually puts barriers too low. Spin–orbit coupling is left out, but for the levels of free O, OH and halogen atoms, which are from separate first-order PBE0 runs in our DFT code.", "thermal_terms": "Ideal gases at 1 bar, of rigid rotors with unscaled harmonic vibrations, each in one conformer. The entropy of modes under about 100 cm⁻¹ is damped by Grimme's formula. All the methods share these terms.", "rates": "Transition-state theory from the free reactants over each saddle, with Eckart's tunnelling. That is in series with their meeting, as hard spheres 5 Å across, and with the products' parting, by detailed balance with such a meeting (or for a single product, with its falling apart at kT/h). They're forward rates, in the limit of high pressure, with any complex in a steady state. An error of 10 kJ/mol changes one eightfold at 300 °C. The shared entropies' error can be tenfold too, and isn't in the spread."}, "known_errors": ["Against measurements on small molecules, ωB97M-V missed three of our five marks. Its reaction enthalpies are off by 7 kJ/mol on average (8%) in 27 cases with no transition metal, which passed, and by 20 (24%) in 14 with one, which missed. Its 16 rates of abstraction are off threefold on average, which passed. Its 12 other rates are off twentyfold, and their changes between like cases by 106%, which missed. The worst are its only two of transition metals: Ti(NMe2)4 with NH3 is ten million times too slow, for no known reason, and Fe(CO)4 with H2, which changes spin, 20,000 times too fast. Its 20 activation energies are off by 7 kJ/mol (42%), which missed. In that order CCSD(T), which lacks that Ti case, is off by 6%, 16%, elevenfold, eightfold and 21%. Four more cases have no calculated rate. Nearly all the rates are of silanes and germanes, and none is of Mo, W, Ru, Rh or Ir, nor of an exchange between centres, a silylation, an addition to an oxo or a transfer of O.", "In 47 random cases with a rate, most of them small, a separate search from other random starts gave one over ten times higher in 1 (2%), by 300,000 times, and over ten times lower in 2.", "DFT refines only the potential's lowest saddle for a stage, unless that fails. ", "No site's model was checked against a measurement on a surface. So a small difference between two sites may be chance."], "molecules": {"Hf(CH3)2Cp2": {"spin": "singlet", "reacting_bonds": ["Hf–C 2.50 Å, order 0.35; summed over that group's 5 donor atoms, 1.67"], "charges_e": ["Hf +0.53"], "dipole_D": 1.9, "symmetry_number": 2}, "Si(OH)2(OSiH3)2": {"spin": "singlet", "reacting_bonds": ["H–O 0.96 Å, order 0.93"], "dipole_D": 1.16, "symmetry_number": 1}, "Hf(OSi(OH)(OSiH3)2)(CH3)2Cp": {"spin": "singlet", "reacting_bonds": ["Hf–O 1.97 Å, order 0.89"], "charges_e": ["Hf +0.69"], "dipole_D": 1.32, "symmetry_number": 1}, "CpH": {"spin": "singlet", "reacting_bonds": ["H–C 1.11 Å, order 0.92"], "dipole_D": 0.49, "symmetry_number": 2}}, "reaction_enthalpy_at_298_K_kJ_mol": {"ωB97M-V": -13.8, "PW6B95-D3(BJ)": -8.9, "PBE0-D3(BJ)": -12.9, "r²SCAN-D4": -18.8, "range": "9.9 kJ/mol, 73% of their mean size", "signs": "agree"}, "of_which_zero_point_kJ_mol": -7.6, "reaction_entropy_at_298_K_J_mol_K": 11.8, "ωB97M-V_reaction_free_energy_at_1_bar_kJ_mol": {"100 °C": -17.2, "200 °C": -16.9, "300 °C": -16.2, "400 °C": -15.4}, "paths": [{"whole_spin": "singlet", "tries": 248, "path": "The lowest found. A lower one may exist.", "stages": [{"saddle_between": "the reactants' complex and the products' complex, by descents on the potential, whose saddle is like this one", "imaginary_mode_cm-1": "1240i", "enthalpy_over_the_free_reactants_at_298_K_kJ_mol": {"ωB97M-V": 54.3, "PW6B95-D3(BJ)": 58.6, "PBE0-D3(BJ)": 46.4, "r²SCAN-D4": 37.7, "range": "20.9 kJ/mol, 42% of their mean size", "signs": "agree"}, "of_which_zero_point_kJ_mol": -10.4, "entropy_at_298_K_J_mol_K": -216.0, "parting": ["Hf–C 2.62 Å, order 0.38; summed over that group's 5 donor atoms, 0.70", "H–O 1.25 Å, order 0.34"], "forming": ["Hf–O 2.13 Å, order 0.52", "H–C 1.39 Å, order 0.50"], "charge_on_the_first_reactants_atoms_e": 0.08, "structure_Å": "Hf 0.00 0.00 0.00; C -0.89 -0.84 1.89; H -1.61 -0.11 2.31; H -0.19 -1.11 2.70; H -1.48 -1.74 1.66; C -2.11 0.16 -0.78; H -2.22 0.38 -1.86; H -2.65 -0.78 -0.59; H -2.62 0.95 -0.20; C 0.37 -1.33 -2.08; H -0.22 -1.06 -2.95; C -0.01 -2.26 -1.07; H -0.94 -2.82 -1.04; C 1.02 -2.29 -0.09; H 1.02 -2.89 0.82; C 2.03 -1.38 -0.49; H 2.95 -1.17 0.05; C 1.63 -0.79 -1.72; H 2.18 -0.03 -2.28; C 0.66 1.93 2.27; H -0.10 1.65 2.99; C 1.67 1.04 1.72; H 1.87 0.02 2.07; C 2.50 1.78 0.87; H 3.36 1.41 0.31; C 1.95 3.10 0.77; H 2.46 3.96 0.32; C 0.86 3.18 1.72; H 0.24 4.06 1.89; O -1.91 3.19 -1.91; H -2.53 2.53 -1.58; Si -0.38 2.69 -2.15; O 0.25 1.94 -0.85; H 1.08 2.60 -0.18; O -0.26 1.71 -3.43; Si 0.76 1.59 -4.71; H 0.52 0.27 -5.35; H 0.50 2.67 -5.69; H 2.17 1.66 -4.26; O 0.51 4.02 -2.44; Si 0.54 5.57 -1.87; H -0.24 6.45 -2.77; H 1.96 6.01 -1.84; H -0.03 5.62 -0.50"}], "lowest_complexes_found": [{"what": "the products' complex", "enthalpy_over_the_free_reactants_at_298_K_kJ_mol": {"ωB97M-V": -44.2, "PW6B95-D3(BJ)": -39.4, "PBE0-D3(BJ)": -45.0, "r²SCAN-D4": -48.1, "range": "8.7 kJ/mol, 20% of their mean size", "signs": "agree"}, "entropy_at_298_K_J_mol_K": -169.5, "parting": ["Hf–C 4.31 Å, order 0.00", "H–O 2.60 Å, order 0.00"], "forming": ["Hf–O 1.96 Å, order 0.90", "H–C 1.10 Å, order 0.90"], "charge_on_the_first_reactants_atoms_e": 0.28}, {"what": "the reactants' complex", "enthalpy_over_the_free_reactants_at_298_K_kJ_mol": {"ωB97M-V": -28.7, "PW6B95-D3(BJ)": -30.4, "PBE0-D3(BJ)": -29.4, "r²SCAN-D4": -26.9, "range": "3.5 kJ/mol, 12% of their mean size", "signs": "agree"}, "entropy_at_298_K_J_mol_K": -191.0, "parting": ["Hf–C 2.49 Å, order 0.37; summed over that group's 5 donor atoms, 1.75", "H–O 0.97 Å, order 0.89"], "forming": ["Hf–O 4.08 Å, order 0.00", "H–C 2.99 Å, order 0.00"], "charge_on_the_first_reactants_atoms_e": 0.04}]}], "rates": {"°C": [100, 200, 300, 400], "log10_rate_constant_cm3_per_molecule_and_s": {"ωB97M-V": [-24.9, -23.4, -22.4, -21.6], "PW6B95-D3(BJ)": [-25.5, -23.9, -22.8, -22.0], "PBE0-D3(BJ)": [-23.8, -22.6, -21.7, -21.0], "r²SCAN-D4": [-22.6, -21.6, -20.9, -20.4], "range": [2.9, 2.3, 1.9, 1.6]}, "ωB97M-V_log10_chance_per_collision": [-15.3, -13.8, -12.8, -12.1], "ωB97M-V_limited_at_300_°C_by": "a saddle", "ωB97M-V_tunnelling_factor_at_the_highest_saddle": [3.0, 1.9, 1.6, 1.4]}, "doubts": ["Some of these results are doubtful; see the notes after them."], "notes_on_the_results": {"doubts": ["On the potential the singlet saddle's descent towards the reactants stops in a strained form, about 38 kJ/mol over them. The way between the two wasn't sought, so the barrier may be higher."]}, "run_times": ["search over shapes, conformers and spins, with the learned potential OrbMol-v2, 2 runs (29 to 33 atoms): 193 to 360 s each on 16 vCPUs (AMD EPYC).", "ωB97X-D3(BJ) relaxations and vibrations, and single points in four functionals, in PySCF, 2 runs (15 to 29 atoms): 1,181 to 4,411 s each on 8 vCPUs (AMD EPYC).", "search over shapes, conformers and spins, with the learned potential OrbMol-v2, 2 runs (11 to 15 atoms): 20 to 82 s each on 4 vCPUs (AMD EPYC).", "ωB97X-D3(BJ) relaxations and vibrations, and single points in four functionals, in PySCF (33 atoms): 3,844 s on 32 vCPUs (AMD EPYC).", "ωB97X-D3(BJ) relaxations and vibrations, and single points in four functionals, in PySCF (11 atoms): 154 s on 4 vCPUs (AMD EPYC).", "search for a reaction's path, with the learned potential OrbMol-v2 (44 atoms): 3,685 s on 16 vCPUs (AMD EPYC).", "ωB97X-D3(BJ) saddle search and vibrations, and single points in four functionals, in PySCF (44 atoms): 14,565 s on 32 vCPUs (AMD EPYC).", "ωB97X-D3(BJ) relaxation of a complex, its vibrations, and single points in four functionals, in PySCF, 2 runs (44 atoms): 15,371 to 15,709 s each on 32 vCPUs (AMD EPYC, Intel Xeon).", "search for a reaction's path, with the learned potential OrbMol-v2 (44 atoms): 2,098 s on 32 vCPUs (Intel Xeon)."]}